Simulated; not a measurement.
{"formula": "Cs2PuS3", "space_group": "P2_1/m", "property": "magnetic ordering temperature, exchange couplings and magnons", "method": {"name": "r²SCAN+rVV10 fit to collinear orders' energies, with a classical Monte Carlo", "program": "The DFT code and UppASD 6.0.2", "known_error": "Our tests had too few crystals with such spins to give its error."}, "notes": ["These values belong to the calculated collinear order, which may well not be the real one, and another order would have others.", "The couplings are from the energies of collinear orders, with the relaxed crystal held. 14 runs were made, in cells of up to 24 atoms. The k-meshes have 24 to 48 points.", "The Curie–Weiss temperature is much rougher than an ordering temperature, and can have the wrong sign where couplings compete.", "With the same couplings, quantum spins S would have mean-field and Curie–Weiss temperatures (S + 1)/S times as large as these classical ones.", "The remaining notes are on the crystal's structure and ground state.", "A partly filled 5f shell has several states in r²SCAN, and a calculation can end in one that is up to 0.1 eV per atom above the lowest, with another gap and another ranking of the magnetic orders.", "r²SCAN puts the filled 5f levels of plutonium too high and the empty ones too low, so the real gap may be much wider than r²SCAN's.", "With spin–orbit coupling a gap in r²SCAN+rVV10 is usually too narrow, so it needn't be nearer the real one than the gap without.", "r²SCAN+rVV10 can choose the wrong magnetic order, or give one to a crystal that really has none."], "caution": "Some of these results are doubtful; see the notes after them.", "values": {"curie_temperature_K": null}, "structure": {"cell": {"a": 8.403, "b": 4.193, "c": 10.988, "beta": 95.6}, "sites": [["Cs", "2e", 0.0776, 0.25, 0.147], ["Cs", "2e", 0.7563, 0.25, 0.5239], ["Pu", "2e", 0.4174, 0.25, 0.8389], ["S", "2e", 0.1507, 0.25, 0.7048], ["S", "2e", 0.4624, 0.25, 0.2814], ["S", "2e", 0.6776, 0.25, 0.0172]], "relaxed_in": "r²SCAN+rVV10", "starting_structure": "a guess, made by putting other elements into another crystal's structure, and relaxing or resizing it with learned potentials"}, "ground_state": {"method": "r²SCAN+rVV10", "program": "dft", "energy_above_hull_meV_per_atom": 0, "magnetic_order": "ferromagnetic", "kind_of_order_is_decided_in_this_method": false}, "notes_on_the_results": {"notes": ["Because of the f moments of Pu, none of the figures below is given as a value.", "They are fitted to E = −Σ J e·e over pairs of unit vectors, so a positive J favours parallel spins. There are 5 couplings, out to 8.4 Å, which take in those of longer bonds. Of the couplings, 3 are too small to tell from none, and taken as none. The fit has no separate term for 2 bonds within that reach, the shortest at 7.28 Å, so their couplings are either missing or taken in by others. The model lacks a coupling between spins two steps apart along a row of neighbours, at 8.4 Å, which no order in a merely doubled cell can show. The fit misses the energies by 0.08 meV per spin, where those energies span 21 meV per spin. The spins are Pu 4.0 μB, by the orders' net moments. Spin–orbit coupling is left out, and the functional describes the f moments of Pu badly, so what follows may be far from the truth.", "The chief couplings in meV, each with the first atom's number of such neighbours: Pu–Pu +0.6 (2 at 4.19 Å), +10.6 (2 at 4.23 Å).", "All of one atom's couplings add up to: Pu +22.3 meV.", "In the model this order is stable against every small turn, so no spiral, canting or other order lies lower. But the coupling that the model lacks, two steps along a row, can turn such an order into a spiral, and usually lowers the ordering temperature. So a spiral isn't ruled out for the crystal.", "In a classical Monte Carlo (UppASD) it orders at 2.9 K, against 86 K in mean field. Its couplings of over a twentieth of the strongest join the spins only into chains. The Monte Carlo's figure then rests on what little holds the order together, and on the shape of the sample that was simulated, so it isn't given as a value. Whether and where the real crystal orders would also depend on quantum fluctuations and on the anisotropy, which is left out. The Curie–Weiss temperature is +86 K for these classical spins.", "Magnons, by UppASD's linear spin-wave theory without anisotropy: their band is 21 meV wide, and some spins twist almost freely, at least in one direction, so no stiffness is given for the long waves.", "The remaining notes are on the crystal's structure and ground state.", "The ground state's moments on plutonium are the spins alone, without the orbital moments that spin–orbit coupling brings. The real moments on plutonium, and their order, may be quite different, or they may vanish.", "The magnetic order is undecided, since the lowest states are too close to rank with confidence."]}, "run_times": {"this_property": ["r²SCAN+rVV10 single point, 14 runs (spin-polarised): from 43 s to 3.3 min (both of those: 24 atoms, 30 k-points) on 16 vCPUs, summing to 24 min.", "UppASD, classical Heisenberg Monte Carlo temperature scan with the model's ground state and spin waves (2 spins and 4 couplings per cell, supercells of some thousands of spins): 29 s on 16 vCPUs (AMD EPYC).", "Together these used 6.5 vCPU-hours."]}}